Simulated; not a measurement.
{"property": "how strain changes a point defect's energies", "host": "3C-SiC", "formula": "SiC", "defect": "B on a site of Si paired with C on a site of Si", "symbol": "B_Si–C_Si", "method": "Plane-wave PAW DFT, in a supercell of 256 sites with one k-point away from Γ, Gaussian smearing of 0.01 eV and no symmetry, at 0 K and without vibrations, dispersion or spin–orbit coupling. Each charge starts from its own lowest site, structure and spin, which a search of many sites, rebonded shapes and random moves had found in r²SCAN and HSE06, without strain and with an older build. HSE06 relaxed the atoms to 0.005 eV/Å without strain, and to 0.01 at each strain of the series. DD-r²SCAN and r²SCAN each moved the atoms again, without strain. Each method has its own lattice and elastic constants, and its cutoff's middle is 390 eV in HSE06, 450 eV in DD-r²SCAN and 450 eV in r²SCAN. DD-r²SCAN is a dielectric-dependent global hybrid on r²SCAN, whose 15.3% of exact exchange is the inverse of r²SCAN's optical permittivity. G₀W₀ gives only the slope of the host's gap, on r²SCAN's orbitals and lattice and among 6×6×6 k-points. Each relaxed cell was searched for lower electronic states, with an open shell's net spin held. A strained one starts from the unstrained structure and magnetic order, so another form may come lower under strain. Dipoles come from the stress less the perfect supercell's, averaged over the defect's own symmetry. Charged formation energies have Kumagai and Oba's correction, with r²SCAN's static permittivity and its slope in the strain. Their dipoles take the band edge's own slope, in place of the program's estimated offset.", "known_error": "Against measurements, and as a share of their mean size, HSE06 missed the volumes of 12 dopants in Si, Ge, GaAs and diamond by 20% on average, the pressure shifts of 16 levels in Si, Ge, GaAs and InP by 19%, and the traceless dipoles of 6 defects in Si and diamond by 26%, with every clear sign right. Most of those levels' shifts are largely the band's own. No other host was checked, and so no oxide or nitride.", "definitions": "Strain and stress are positive in tension. The conventional cell's a lies along x and its b in the plane of x and y, and tensors are listed as xx, yy, zz, yz, xz and xy. The elastic dipole is minus the formation energy's slope in the strain, with the atoms' chemical potentials fixed. The relaxation volume is that energy's slope in the pressure, where 1 Å³ is 6.24 meV/GPa. It's the crystal's change of volume at a fixed number of sites. An atom's listed neighbours are only its nearest, and may leave out bonds that are over about a tenth longer. A charged defect's values depend on where its electrons go, and have the Fermi level tied to the valence band's top unless they name the conduction band. Where a strain splits either edge, dipoles and slopes take its mean, while the series takes the highest valence state and the lowest conduction one. Under biaxial strain the crystal is a film on the named plane with a free face, and under uniaxial stress a bar along the named direction with free sides, both by linear elasticity. Slopes are for the printed orientation under each equivalent plane or direction. The series takes at each sign the one that lowers the energy most, as if the defect could turn. Each charge is oriented and turned by itself, so the difference of two charges' printed slopes needn't be a level's.", "notes": ["At the charge -1: In the search this pair lay above its separated parts at every Fermi level, so it isn't bound, and would last only while they can't move."], "host_crystal": {"space_group": "F-43m", "a_b_c_Å": {"HSE06": [4.349, 4.349, 4.349], "DD-r²SCAN": [4.344, 4.344, 4.344], "r²SCAN": [4.357, 4.357, 4.357]}, "volume_per_atom_Å3": {"HSE06": 10.28, "DD-r²SCAN": 10.25, "r²SCAN": 10.34}, "bulk_modulus_GPa": {"HSE06": 232, "DD-r²SCAN": 235, "r²SCAN": 226}, "elastic_constants_in_HSE06_GPa": {"C11": 416, "C12": 140, "C44": 259}, "band_gap_eV": {"HSE06": 2.22, "DD-r²SCAN": 2.6, "r²SCAN": 1.72}, "gap_under_pressure_meV_per_GPa": {"HSE06": -2.6, "DD-r²SCAN": -1.9, "r²SCAN": -2.8, "G₀W₀": -0.7}, "dipole_to_add_per_unit_charge_for_the_conduction_band_in_HSE06_eV": [-0.6, -0.6, -0.6, 0.0, 0.0, 0.0]}, "states": [{"charge": 1, "net_spin_μB": 0, "structure_in_HSE06": {"point_group_within_0.04_Å": "m", "in_words": "One B has 3 C at 1.62 to 1.63 Å, and lies 0.46 Å from a site of Si, which in the perfect crystal has 4 neighbours at a mean 1.88 Å. One C has 3 C at 1.47 to 1.60 Å, and lies 0.15 Å from a site of Si, which in the perfect crystal has 4 neighbours at a mean 1.88 Å. The host's other largest moves are C by 0.68 Å.", "nearest_atoms_Å": ["C 1.21 -0.06 -1.21", "B -1.21 0.06 1.21", "C 0.63 -1.28 -0.63", "C 2.19 0.79 -0.28", "C 0.28 0.79 -2.19", "C -1.95 0.81 -0.04", "C -1.96 -1.17 1.96", "C 0.04 0.81 1.95"]}, "Bader_charges_and_volumes_in_HSE06": "B +1.87 e and 3.3 Å³; C +0.05 e and 7.0 Å³; the perfect host's C -2.86 e and 16.3 Å³; the perfect host's Si +2.86 e and 4.3 Å³", "elastic_dipole_eV": {"HSE06": [-19.7, -16.5, -19.7, 5.9, -2.4, -5.9], "DD-r²SCAN": [-19.0, -16.6, -19.0, 5.9, -2.9, -5.9], "r²SCAN": [-17.8, -17.9, -17.8, 4.4, -3.1, -4.4]}, "relaxation_volume_Å3": {"HSE06": -12.8, "DD-r²SCAN": -12.4, "r²SCAN": -12.6}, "relaxation_volume_with_the_Fermi_level_at_the_conduction_band_Å3": {"HSE06": -13.3, "DD-r²SCAN": -12.7, "r²SCAN": -13.1}, "slopes_of_the_formation_energy": {"meV_per_%_of_biaxial_strain": {"(0 0 1), (1 0 0)": {"HSE06": 229, "DD-r²SCAN": 232, "r²SCAN": 242}, "(0 1 0)": {"HSE06": 282, "DD-r²SCAN": 271, "r²SCAN": 241}}, "meV_per_%_of_strain_under_uniaxial_stress": {"[1 1 0], [0 1 -1]": {"HSE06": 177, "DD-r²SCAN": 178, "r²SCAN": 170}, "[1 -1 0], [0 1 1]": {"HSE06": 66, "DD-r²SCAN": 67, "r²SCAN": 87}, "[1 0 -1]": {"HSE06": 127, "DD-r²SCAN": 116, "r²SCAN": 98}, "[1 0 1]": {"HSE06": 172, "DD-r²SCAN": 171, "r²SCAN": 157}}}}, {"charge": 0, "net_spin_μB": 1, "structure_in_HSE06": {"point_group_within_0.04_Å": "m", "in_words": "One B has 3 C at 1.64 Å, and lies 0.40 Å from a site of Si, which in the perfect crystal has 4 neighbours at a mean 1.88 Å. One C has 4 C at 1.57 to 1.67 Å, and lies on a site of Si, which in the perfect crystal has 4 neighbours at a mean 1.88 Å. The host's other largest moves are C by 0.40 Å. The largest moments, in μB, are 0.53 on C.", "nearest_atoms_Å": ["B -1.22 0.12 1.22", "C 1.22 -0.12 -1.22", "C 0.38 -1.15 -0.38", "C -0.01 0.90 2.00", "C -2.00 0.90 0.01", "C -2.00 -1.08 2.00", "C 0.24 0.85 -2.15", "C 2.15 0.85 -0.24", "C 2.18 -1.08 -2.18"]}, "Bader_charges_and_volumes_in_HSE06": "B +1.85 e and 3.3 Å³; C +0.09 e and 6.9 Å³", "elastic_dipole_eV": {"HSE06": [-18.5, -22.1, -18.5, 3.2, -4.8, -3.2], "DD-r²SCAN": [-18.1, -21.8, -18.1, 3.4, -5.0, -3.4], "r²SCAN": [-17.7, -21.3, -17.7, 3.2, -4.6, -3.2]}, "relaxation_volume_Å3": {"HSE06": -13.6, "DD-r²SCAN": -13.2, "r²SCAN": -13.4}, "slopes_of_the_formation_energy": {"meV_per_%_of_biaxial_strain": {"(0 0 1), (1 0 0)": {"HSE06": 282, "DD-r²SCAN": 281, "r²SCAN": 275}, "(0 1 0)": {"HSE06": 221, "DD-r²SCAN": 219, "r²SCAN": 216}}, "meV_per_%_of_strain_under_uniaxial_stress": {"[1 1 0], [0 1 -1]": {"HSE06": 179, "DD-r²SCAN": 181, "r²SCAN": 176}, "[1 -1 0], [0 1 1]": {"HSE06": 119, "DD-r²SCAN": 117, "r²SCAN": 116}, "[1 0 -1]": {"HSE06": 71, "DD-r²SCAN": 69, "r²SCAN": 71}, "[1 0 1]": {"HSE06": 162, "DD-r²SCAN": 163, "r²SCAN": 158}}}}, {"charge": -1, "net_spin_μB": 0, "structure_in_HSE06": {"point_group_within_0.04_Å": "m", "in_words": "One B has 4 C at 1.74 to 1.81 Å, and lies on a site of Si, which in the perfect crystal has 4 neighbours at a mean 1.88 Å. One C has 4 C at 1.66 to 1.69 Å, and lies on a site of Si, which in the perfect crystal has 4 neighbours at a mean 1.88 Å.", "nearest_atoms_Å": ["C 0.01 1.05 1.05", "B -0.01 -1.05 -1.05", "C -0.94 2.03 0.12", "C -0.94 0.12 2.03", "C 0.92 0.05 0.05", "C 0.98 2.03 2.03", "C -1.00 -0.08 -2.11", "C -1.00 -2.11 -0.08", "C 1.03 -2.08 -2.08"]}, "Bader_charges_and_volumes_in_HSE06": "B +1.69 e and 3.5 Å³; C +0.08 e and 7.1 Å³", "elastic_dipole_eV": {"HSE06": [-23.0, -23.4, -23.4, 0.1, 0.0, 0.0], "DD-r²SCAN": [-22.5, -22.9, -22.9, 0.1, 0.0, 0.0], "r²SCAN": [-21.9, -22.3, -22.3, 0.2, 0.0, 0.0]}, "relaxation_volume_Å3": {"HSE06": -16.1, "DD-r²SCAN": -15.5, "r²SCAN": -15.7}, "relaxation_volume_with_the_Fermi_level_at_the_conduction_band_Å3": {"HSE06": -15.7, "DD-r²SCAN": -15.2, "r²SCAN": -15.2}, "slopes_of_the_formation_energy": {"meV_per_%_of_biaxial_strain": {"(0 0 1), (0 1 0)": {"HSE06": 306, "DD-r²SCAN": 305, "r²SCAN": 298}, "(1 0 0)": {"HSE06": 314, "DD-r²SCAN": 311, "r²SCAN": 304}}, "meV_per_%_of_strain_under_uniaxial_stress": {"[1 1 0], [1 -1 0], [1 0 -1], [1 0 1]": {"HSE06": 162, "DD-r²SCAN": 162, "r²SCAN": 158}, "[0 1 1]": {"HSE06": 165, "DD-r²SCAN": 163, "r²SCAN": 160}, "[0 1 -1]": {"HSE06": 166, "DD-r²SCAN": 166, "r²SCAN": 163}}}}], "levels": [{"transition": "(+1/0)", "above_the_valence_band_eV": {"HSE06": 0.42, "DD-r²SCAN": 0.44, "r²SCAN": 0.06}, "growth_of_its_distance_from_the_valence_band_meV_per_GPa": {"HSE06": -5, "DD-r²SCAN": -5, "r²SCAN": -5}, "growth_of_its_distance_from_the_conduction_band_meV_per_GPa": {"HSE06": 2, "DD-r²SCAN": 3, "r²SCAN": 2}}, {"transition": "(0/-1)", "above_the_valence_band_eV": {"HSE06": 0.91, "DD-r²SCAN": 1.13, "r²SCAN": 0.61}, "growth_of_its_distance_from_the_valence_band_meV_per_GPa": {"HSE06": -15, "DD-r²SCAN": -15, "r²SCAN": -15}, "growth_of_its_distance_from_the_conduction_band_meV_per_GPa": {"HSE06": 13, "DD-r²SCAN": 13, "r²SCAN": 12}}], "agreement_of_the_methods": "Each of the defect's volumes and slopes has 3 methods. Of the 25 that aren't close to zero, they agree on every sign, and their range is a median 3% of the largest size. They agree on the order of the charges' volumes.", "series_in_HSE06": {"hydrostatic_pressure": {"volume_change_%": [-1.5, 0.0, 1.5], "pressure_GPa": [3.59, 0.0, -3.38], "band_gap_eV": [2.214, 2.224, 2.232], "charge_+1": {"change_in_formation_energy_meV": [-286, 0, 271], "the_same_at_the_conduction_band_meV": [-296, 0, 279], "mean_distance_from_B_to_its_3_nearest_C_Å": [1.618, 1.625, 1.633], "mean_distance_from_C_to_its_3_nearest_C_Å": [1.554, 1.557, 1.559]}, "charge_0": {"change_in_formation_energy_meV": [-303, 0, 289], "mean_distance_from_B_to_its_3_nearest_C_Å": [1.632, 1.639, 1.646], "mean_distance_from_C_to_its_4_nearest_C_Å": [1.633, 1.641, 1.65]}, "charge_-1": {"change_in_formation_energy_meV": [-357, 0, 343], "mean_distance_from_B_to_its_4_nearest_C_Å": [1.762, 1.773, 1.784], "mean_distance_from_C_to_its_4_nearest_C_Å": [1.661, 1.671, 1.681]}, "(+1/0)_above_the_valence_band_eV": [0.401, 0.418, 0.436], "(0/-1)_above_the_valence_band_eV": [0.856, 0.91, 0.964]}, "biaxial_strain_on_(0 0 1)_unless_another_is_named": {"strain_%": [-2.0, -1.0, 0.0, 1.0, 2.0], "stress_GPa": [-9.89, -4.78, 0.0, 4.47, 8.65], "volume_change_per_unit_strain": 1.33, "band_gap_eV": [2.02, 2.123, 2.224, 2.052, 1.89], "rise_of_the_valence_top_beyond_its_mean_slope_meV": [89, 42, 0, 77, 153], "what_spin–orbit_coupling_would_add_to_that_rise_meV": [-1, -1, 0, -5, -6], "charge_+1": {"plane": ["(0 1 0)", "(0 1 0)", null, "(0 0 1)", "(0 0 1)"], "change_in_formation_energy_meV": [-639, -289, 0, 284, 518], "the_same_at_the_conduction_band_meV": [-842, -389, 0, 113, 185], "mean_distance_from_B_to_its_3_nearest_C_Å": [1.611, 1.618, 1.625, 1.632, 1.638], "mean_distance_from_C_to_its_3_nearest_C_Å": [1.506, 1.521, 1.557, 1.539, 1.527]}, "charge_0": {"plane": ["(0 0 1)", "(0 0 1)", null, "(0 1 0)", "(0 1 0)"], "change_in_formation_energy_meV": [-601, -291, 0, 212, 409], "mean_distance_from_B_to_its_3_nearest_C_Å": [1.627, 1.633, 1.639, 1.644, 1.65], "mean_distance_from_C_to_its_4_nearest_C_Å": [1.625, 1.633, 1.641, 1.648, 1.654]}, "charge_-1": {"plane": ["(1 0 0)", "(1 0 0)", null, "(0 0 1)", "(0 0 1)"], "change_in_formation_energy_meV": [-734, -360, 0, 226, 447], "mean_distance_from_B_to_its_4_nearest_C_Å": [1.751, 1.762, 1.773, 1.782, 1.791], "mean_distance_from_C_to_its_4_nearest_C_Å": [1.653, 1.662, 1.671, 1.68, 1.688]}, "(+1/0)_above_the_valence_band_eV": [0.455, 0.416, 0.418, 0.346, 0.309], "(0/-1)_above_the_valence_band_eV": [0.777, 0.84, 0.91, 0.923, 0.948]}, "uniaxial_stress_along_[1 1 0]_unless_another_is_named": {"strain_%": [-1.0, 0.0, 1.0], "stress_GPa": [-5.02, 0.0, 4.76], "volume_change_per_unit_strain": 0.7, "band_gap_eV": [2.122, 2.224, 2.128], "rise_of_the_valence_top_beyond_its_mean_slope_meV": [70, 0, 40], "what_spin–orbit_coupling_would_add_to_that_rise_meV": [-6, 0, -4], "charge_+1": {"direction": ["[1 1 0]", null, "[1 -1 0]"], "change_in_formation_energy_meV": [-109, 0, 79], "the_same_at_the_conduction_band_meV": [-211, 0, -16], "mean_distance_from_B_to_its_3_nearest_C_Å": [1.62, 1.625, 1.627], "mean_distance_from_C_to_its_3_nearest_C_Å": [1.551, 1.557, 1.53]}, "charge_0": {"direction": ["[1 1 0]", null, "[1 0 -1]"], "change_in_formation_energy_meV": [-181, 0, 63], "mean_distance_from_B_to_its_3_nearest_C_Å": [1.633, 1.639, 1.639], "mean_distance_from_C_to_its_4_nearest_C_Å": [1.637, 1.641, 1.643]}, "charge_-1": {"direction": ["[0 1 -1]", null, "[1 -1 0]"], "change_in_formation_energy_meV": [-240, 0, 118], "mean_distance_from_B_to_its_4_nearest_C_Å": [1.768, 1.773, 1.777], "mean_distance_from_C_to_its_4_nearest_C_Å": [1.667, 1.671, 1.676]}, "(+1/0)_above_the_valence_band_eV": [0.346, 0.418, 0.402], "(0/-1)_above_the_valence_band_eV": [0.851, 0.91, 0.965]}}, "run_times": ["HSE06 relaxation and search for lower states of the perfect supercell, in the DFT code (256 atoms): 32 s on one H200.", "HSE06 relaxation and search for lower states, in the DFT code, 3 runs (256 atoms): 26 to 30 s each on one H100.", "HSE06 relaxations and searches for lower states under strain of the perfect supercell, in the DFT code, 6 runs (256 atoms): 38 to 83 s each on one H200.", "HSE06 relaxations and searches for lower states under strain of the perfect supercell, in the DFT code, 2 runs (256 atoms): 42 to 48 s each on one H100.", "HSE06 relaxations and searches for lower states under strain, in the DFT code, 3 runs (256 atoms): 151 to 268 s each on one H100.", "DD-r²SCAN relaxation and search for lower states of the perfect supercell, in the DFT code (256 atoms): 35 s on one H200.", "DD-r²SCAN relaxation and search for lower states, in the DFT code, 3 runs (256 atoms): 35 to 56 s each on one H100.", "r²SCAN relaxation and search for lower states of the perfect supercell, in the DFT code (256 atoms): 128 s on 8 vCPUs (AMD EPYC).", "r²SCAN relaxation and search for lower states, in the DFT code, 3 runs (256 atoms): 246 to 307 s each on 8 vCPUs (Intel Xeon)."]}